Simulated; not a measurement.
{"material": "R-3c TeO₃(10-11) on R-3m Ba₂PCl(10-14)", "family": "junctions of semiconductors and insulators", "design": {"substrate": "Ba2PCl", "film": "TeO3", "fit": 1}, "method": "One abrupt interface between two stoichiometric slabs in vacuum, at 0 K, with the film strained to the substrate. Indices are on the axes of each space group's standard setting. Each crystal was relaxed beforehand in r²SCAN+rVV10 in VASP. The learned potential PET-MAD ranked its faces and endings, and with D3 chose the arrangement, and but for magnetic metals and some other magnets set the film's thinning and inner displacements and each slab's far face, which DFT holds as they are. r²SCAN+rVV10 in our DFT code (PAW, 480 eV, dipole correction) relaxed up to 6 Å on each side of the interface, and the same atoms of each slab alone, for up to three pairs of endings. The values are those of the pair with the highest work of separation less the cost of its two cuts, which is the potential's less what the bare slabs gain in DFT. Band edges are those of the unstrained bulk crystals in HSE06, plus any spin–orbit shift from r²SCAN in VASP, lined up by the atoms' potentials in each slab's middle, and followed to the interface along any field there.", "check_against_measurements": {"summary": "The valence offsets were compared with published measurements on 103 pairs, whatever face was measured, and the conduction offsets on 40, many of them derived from measured gaps. They were 0.91 and 0.93 eV off (root mean square). Half of the valence offsets were within 0.38 eV, but 19 missed by over 1 eV, and the worst by 3.9 eV. Sorted afterwards, those with a face that is said to be made neutral by a partly filled plane, or with a warning of a field, did no better than predicting no change, and those with a gap of over 6 eV were about 1.2 eV off. The work and the dipole are unchecked. About a fifth of the library was added after this comparison: most of its magnets, ordered alloys and semimetals, every crystal of over 24 atoms, and those with Pr, Nd or a noble gas.", "properties": {"valence offset": {"bar": "missed, with a mean error in a change of 0.92 eV, against a bar of 0.35 and 1.76 for predicting no change", "least_change_taken_as_resolved": "0.95 eV"}, "conduction offset": {"bar": "missed, with a mean error in a change of 0.70 eV, against a bar of 0.35 and 1.42 for predicting no change", "least_change_taken_as_resolved": "0.95 eV"}}}, "known_limit": "Our DFT code often warns that a k-mesh, which is shifted off Γ, lacks the crystal's symmetry. For 107 bulk crystals with that warning, the HSE06 gaps were within 0.1 eV of VASP's. Its effect on the slabs is untested.", "warnings": ["Nothing tests how far the two crystals would react in time, or whether this interface could be grown. Other faces, endings or oxygen contents can give very different values."], "caution": "Some of these results are doubtful; see the notes after them.", "substrate": {"formula": "Ba2PCl", "space_group": "R-3m", "lattice_lengths_A": [4.645, 4.645, 22.327], "face": "(10-14)", "cells_in_the_ending": 1, "outer_planes_before_relaxing": "Ba₂PCl, Ba₂PCl at 3.4 Å", "on_the_relaxed_bare_face": "each element's outermost atom lies at a depth of 0.0 Å for Ba, 0.1 Å for Cl and 0.1 Å for P", "hse06_gap_eV": 1.82, "r2scan_rvv10_gap_without_spin_orbit_coupling_eV": 1.33, "spin_orbit_coupling_included": true, "bare_ionisation_energy_eV": 3.66, "bare_electron_affinity_eV": 1.84}, "film": {"formula": "TeO3", "space_group": "R-3c", "lattice_lengths_A": [4.883, 4.883, 13.041], "face": "(10-11)", "cells_in_the_ending": 2, "outer_planes_before_relaxing": "O, O₂ at 0.6 Å, Te₂ at 1.0 Å, O₂ at 1.4 Å", "on_the_relaxed_bare_face": "each element's outermost atom lies at a depth of 0.0 Å for O and 1.5 Å for Te", "note": "The lattice lengths are the unstrained crystal's, and the bare levels the strained film's.", "hse06_gap_eV": 3.15, "r2scan_rvv10_gap_without_spin_orbit_coupling_eV": 2.13, "spin_orbit_coupling_included": true, "bare_ionisation_energy_eV": 10.98, "bare_electron_affinity_eV": 7.83}, "fit": "2 cells of TeO₃(10-11) on 1 of Ba₂PCl(10-14), with [1-210] along [1-210], in 42.6 Å² and 100 atoms; the film is strained by +0.4% and −4.9% in the plane and +1.7% along its normal", "values": {"valence_offset_eV": -3.22, "conduction_offset_eV": -1.89, "work_of_separation_J_per_m2": 5.53, "shortest_distance_across_A": 1.57, "interface_dipole_eV": 4.1, "alignment": "a broken gap (type III), with the lower conduction edge in TeO₃ and the higher valence edge in Ba₂PCl"}, "standard_errors": {"valence_offset_eV": 0.2, "conduction_offset_eV": 0.2, "interface_dipole_eV": 0.2}, "definitions": {"valence_offset_eV": "The film's valence edge less the substrate's.", "conduction_offset_eV": "The film's conduction edge less the substrate's.", "work_of_separation_J_per_m2": "The energy to part the interface into two relaxed slabs, with the film still strained.", "shortest_distance_across_A": "The shortest distance between an atom of the substrate and one of the film.", "interface_dipole_eV": "How far joining raises the film's levels against the substrate's, from where a common vacuum level puts them.", "standard_errors": "Rough allowances for tied endings, a field in a slab, charge in r²SCAN's bands or a semimetal's gap on the k-mesh. They aren't statistical, and leave out the method's own error."}, "search": ["the learned potential PET-MAD, with D3's dispersion, relaxed 32 placings, and has a work of separation of 4.65 J/m² for this one", "Ba₂PCl ends, before relaxing and in one cell of its face, in Ba₂PCl, Ba₂PCl at 3.4 Å", "TeO₃(10-11) is made neutral by a partly filled outer plane, and ends, before relaxing and in 2 cells of its face, in O, O₂ at 0.6 Å, Te₂ at 1.0 Å, O₂ at 1.4 Å"], "other_endings": [], "bonding": "shortest distance across 1.57 Å (O–P, the film's atom first); contacts within 1.17 times their covalent radii and 0.7 Å of both atoms' shortest: O–P 7.0 per nm² at 1.57–1.74 Å, O–Ba 11.7 per nm² at 2.50–3.06 Å", "structure": {"cell_A": [[4.645, 0.0, 0.0], [0.0, 9.173, 0.0], [0.0, 0.0, 53.76]], "symbols": "Ba P Cl Ba Ba P Cl Ba Ba P Cl Ba Ba P Cl Ba Ba P Cl Ba Ba P Cl Ba Ba P Cl Ba O O O Te Te O O O O O O Te Te O O O O O O Te Te O O O O O O Te Te O O O O O O Te Te O O O O O O Te Te O O O O O O Te Te O O O O O O Te Te O O O O O O Te Te O O O", "substrate_atoms": 28, "positions_from_the_learned_potential_A": [[2.32, 2.25, 6.5], [4.64, 4.26, 6.62], [0.0, 8.94, 6.6], [2.32, 6.43, 6.68], [4.64, 4.47, 9.72], [2.32, 6.61, 9.81], [2.32, 2.02, 9.77], [0.0, 8.75, 9.92], [2.32, 6.79, 12.98], [0.0, 8.94, 13.08], [0.0, 4.35, 13.08], [2.32, 1.92, 13.19], [0.0, 9.14, 16.25], [2.32, 2.12, 16.35], [2.32, 6.71, 16.35], [4.64, 4.27, 16.45], [2.32, 2.32, 19.51], [0.0, 4.47, 19.61], [0.0, 9.06, 19.61], [2.32, 6.62, 19.71], [4.64, 4.59, 22.76], [2.31, 6.8, 22.96], [2.31, 2.1, 22.73], [4.63, 8.89, 22.96], [2.29, 6.58, 26.3], [4.53, 0.18, 26.18], [0.0, 4.27, 25.83], [2.09, 2.58, 27.53], [0.18, 1.81, 47.26], [1.0, 8.34, 46.93], [4.34, 2.98, 47.01], [4.49, 0.13, 45.93], [1.99, 4.59, 45.87], [2.82, 1.12, 45.51], [0.45, 5.65, 45.59], [3.63, 7.76, 45.03], [1.31, 3.12, 44.93], [0.53, 0.7, 44.23], [2.81, 5.3, 44.31], [4.37, 6.38, 43.88], [2.1, 1.72, 43.82], [1.27, 7.41, 43.49], [3.61, 2.83, 43.48], [2.85, 0.27, 42.85], [0.46, 4.89, 42.91], [3.58, 6.97, 42.26], [1.28, 2.41, 42.24], [2.05, 8.03, 41.79], [4.37, 3.46, 41.8], [0.52, 9.09, 41.42], [2.83, 4.5, 41.41], [1.34, 6.6, 40.78], [3.66, 2.01, 40.78], [2.84, 8.66, 40.18], [0.52, 4.08, 40.18], [2.04, 5.12, 39.75], [4.36, 0.54, 39.75], [3.55, 6.17, 39.32], [1.23, 1.58, 39.32], [0.41, 8.24, 38.73], [2.73, 3.65, 38.73], [1.23, 5.71, 38.14], [3.55, 1.13, 38.14], [4.36, 6.76, 37.71], [2.04, 2.18, 37.71], [2.84, 7.81, 37.28], [0.52, 3.22, 37.28], [3.66, 5.29, 36.69], [1.34, 0.7, 36.69], [0.52, 7.35, 36.09], [2.84, 2.77, 36.09], [4.36, 3.82, 35.66], [2.04, 8.4, 35.66], [1.23, 4.86, 35.23], [3.55, 0.28, 35.23], [2.73, 6.93, 34.64], [0.41, 2.34, 34.64], [3.57, 4.42, 33.98], [1.24, 9.02, 33.99], [2.03, 5.47, 33.64], [4.36, 0.92, 33.62], [0.47, 6.52, 33.22], [2.82, 1.97, 33.09], [1.25, 4.09, 32.51], [3.56, 8.67, 32.51], [2.77, 6.11, 31.93], [0.49, 1.53, 31.92], [1.99, 2.65, 31.51], [4.32, 7.17, 31.65], [3.51, 3.72, 30.97], [1.27, 8.25, 31.28], [0.44, 5.89, 30.36], [2.81, 1.21, 30.22], [1.16, 3.1, 29.87], [3.61, 7.81, 29.84], [4.22, 4.5, 29.36], [2.01, 8.78, 29.65], [2.63, 5.18, 28.47], [4.41, 1.18, 27.38], [4.6, 7.87, 26.66]], "relaxed_positions_A": [[2.32, 2.25, 6.5], [4.64, 4.26, 6.62], [0.0, 8.94, 6.6], [2.32, 6.43, 6.68], [4.64, 4.47, 9.72], [2.32, 6.61, 9.81], [2.32, 2.02, 9.77], [0.0, 8.75, 9.92], [2.32, 6.79, 12.98], [0.0, 8.94, 13.08], [0.0, 4.35, 13.08], [2.32, 1.92, 13.19], [0.0, 9.14, 16.25], [2.32, 2.12, 16.35], [2.32, 6.71, 16.35], [4.64, 4.27, 16.45], [2.32, 2.32, 19.51], [0.0, 4.47, 19.61], [0.0, 9.06, 19.61], [2.32, 6.62, 19.71], [4.52, 4.81, 22.75], [2.18, 6.97, 22.82], [2.18, 2.28, 22.89], [4.48, 9.0, 23.04], [2.18, 6.15, 27.44], [4.2, -0.41, 26.74], [-0.02, 4.41, 25.72], [1.99, 2.09, 26.15], [0.44, 1.57, 47.22], [1.26, 8.1, 46.89], [4.59, 2.74, 46.97], [4.74, -0.11, 45.89], [2.24, 4.35, 45.83], [3.07, 0.88, 45.48], [0.71, 5.41, 45.56], [3.89, 7.52, 44.99], [1.56, 2.88, 44.89], [0.78, 0.46, 44.2], [3.06, 5.06, 44.28], [4.62, 6.14, 43.85], [2.35, 1.48, 43.78], [1.53, 7.17, 43.46], [3.86, 2.59, 43.45], [3.1, 0.03, 42.81], [0.71, 4.65, 42.87], [3.83, 6.73, 42.22], [1.54, 2.17, 42.2], [2.3, 7.79, 41.76], [4.63, 3.22, 41.77], [0.77, 8.85, 41.38], [3.08, 4.26, 41.38], [1.59, 6.36, 40.74], [3.92, 1.77, 40.74], [3.1, 8.42, 40.15], [0.77, 3.84, 40.15], [2.29, 4.88, 39.72], [4.61, 0.3, 39.72], [3.8, 5.93, 39.29], [1.48, 1.34, 39.29], [0.66, 8.0, 38.69], [2.98, 3.41, 38.69], [1.48, 5.47, 38.1], [3.8, 0.89, 38.1], [4.61, 6.52, 37.67], [2.29, 1.94, 37.67], [3.09, 7.57, 37.24], [0.77, 2.98, 37.24], [3.92, 5.05, 36.65], [1.59, 0.46, 36.65], [0.77, 7.11, 36.06], [3.1, 2.53, 36.06], [4.61, 3.58, 35.63], [2.29, 8.16, 35.63], [1.48, 4.62, 35.2], [3.8, 0.04, 35.2], [2.98, 6.69, 34.6], [0.66, 2.1, 34.6], [3.8, 4.23, 33.98], [1.48, 8.76, 34.0], [2.25, 5.26, 33.58], [4.63, 0.66, 33.58], [0.69, 6.26, 33.13], [3.19, 1.82, 33.13], [1.54, 3.84, 32.48], [3.84, 8.39, 32.54], [2.96, 5.98, 31.89], [0.95, 1.12, 32.01], [2.36, 2.4, 31.51], [4.51, 6.94, 31.51], [3.68, 3.61, 30.8], [2.97, 7.58, 29.67], [0.06, 5.38, 29.0], [3.33, 0.96, 30.58], [1.37, 2.52, 29.96], [3.46, 9.77, 27.95], [4.29, 3.57, 28.92], [2.18, 9.24, 29.36], [2.62, 3.76, 28.0], [4.19, 0.67, 25.59], [5.7, 8.75, 27.21]], "largest_force_eV_per_A": 0.049}, "notes_on_the_results": {"warnings": ["The slab of Ba₂PCl carries a field, by which its levels are put 0.12 eV higher at the interface than in its middle. The values are less sure for that.", "Alone, the slab of TeO₃ carries a field, by which its bare levels were moved 0.38 eV.", "Alone, the slab of TeO₃ has states deep in its gap, as a face that isn't fully reconstructed does. Its bare levels, the dipole and the work may therefore be far from a real surface's, and so may the line-up where the crystals hardly bond.", "In r²SCAN's narrower gaps the two crystals' bands overlap, so charge that passes between them may make the offsets too small.", "The joined cell has rearranged, moving an atom of Ba in Ba₂PCl by 1.7 Å and an atom of O in TeO₃ by 3.7 Å, and another search could end elsewhere.", "The crystals have begun to react or mix, and the values include that. These atoms have lost at least half of their shortest bonds to their own crystal, and are bonded to the other: 2 O of TeO₃ (from Te to Ba) and 2 O of TeO₃ (from Te to P).", "Alone, the slab of TeO₃ has rearranged, moving an atom of O by 1.7 Å. Its bare levels are that slab's, and the work is measured against it."]}, "run_times": ["structure search with the learned potential PET-MAD and D3 (100 atoms): 410 s on 16 vCPUs (AMD EPYC).", "r²SCAN+rVV10 potentials and edges of a bulk crystal in our DFT code, 2 runs (4 to 8 atoms): 6 to 7 s each on 16 vCPUs (AMD EPYC, Intel Xeon).", "HSE06 band edges of a bulk crystal in our DFT code, 2 runs (4 to 8 atoms): 11 to 13 s each on 16 vCPUs (AMD EPYC, Intel Xeon).", "r²SCAN+rVV10 relaxation of a slab in our DFT code, 4 runs (28 to 100 atoms): 26 to 666 s each on 16 vCPUs (AMD EPYC).", "r²SCAN+rVV10 single point of a slab in our DFT code, 3 runs (28 to 100 atoms): 14 to 125 s each on 16 vCPUs (AMD EPYC)."]}